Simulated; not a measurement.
{"formula": "Ca4Zn3F14", "space_group": "P-62m", "property": "dielectric response", "method": {"name": "r²SCAN perturbation theory, at 0 K", "program": "dft", "known_error": "In our tests against measurements, in r²SCAN, electronic permittivities of main-group and closed-shell compounds were typically 4% too high (65 crystals), and static ones under 20 were 4% off (85, mostly measured at room temperature)."}, "notes": ["The indices and the reflectance, at normal incidence, hold well below the gap and above the vibrations, and the polarisability is by Clausius and Mossotti's relation. A single permittivity is a mean over directions, and the single index and the reflectance follow from the mean electronic permittivity. The principal indices are listed lowest first, and the birefringence is their spread.", "Tensors have x along a and y in the plane of a and b, and a Born tensor is that of the atom at its site's listed position, with a row for each direction of the field. An element's sites are numbered in the structure's order.", "The listed frequencies are harmonic, at Γ and transverse, with each degenerate set given once, and a negative one is imaginary. Stability away from Γ wasn't calculated.", "The static permittivity is for a cell that keeps its shape, so it leaves out any part from a piezoelectric strain.", "The remaining notes are on the crystal's structure and ground state.", "The gap of a halide in r²SCAN is typically 25 to 35% too narrow, by our tests."], "caution": "Some of these results are doubtful; see the notes after them.", "values": {"static_permittivity": 14.2, "electronic_permittivity": 2.37, "ionic_permittivity": 11.8, "refractive_index": 1.54, "principal_refractive_indices": [1.533, 1.543, 1.543], "birefringence": 0.01, "reflectance_below_the_gap": 0.045, "electronic_polarisability_Å3_per_formula_unit": 18.7, "static_permittivity_tensor": [[15.3, 0, 0], [0, 15.3, 0], [0, 0, 12.0]], "electronic_permittivity_tensor": [[2.38, 0, 0], [0, 2.38, 0], [0, 0, 2.35]], "born_charges_e": [{"site": "Ca1", "mean": 2.44, "tensor": [[2.52, 0.01, 0], [-0.01, 2.52, 0], [0, 0, 2.29]]}, {"site": "Ca2", "mean": 2.36, "tensor": [[2.29, 0, 0], [0, 2.29, 0], [0, 0, 2.5]]}, {"site": "Zn", "mean": 2.26, "tensor": [[2.26, 0, 0], [0, 2.37, 0], [0, 0, 2.15]]}, {"site": "F1", "mean": -1.12, "tensor": [[-1.33, 0.03, 0], [-0.03, -1.33, 0], [0, 0, -0.72]]}, {"site": "F2", "mean": -1.2, "tensor": [[-1.36, 0, 0], [0, -1.11, 0], [0, 0, -1.12]]}, {"site": "F3", "mean": -1.24, "tensor": [[-1.29, 0, 0], [0, -1.41, 0], [0, 0, -1.02]]}, {"site": "F4", "mean": -1.14, "tensor": [[-1.04, 0, 0.06], [0, -1.0, 0], [0.05, 0, -1.37]]}], "infrared_active_frequencies_cm-1": [86, 103, 117, 157, 181, 186, 188, 208, 229, 248, 258, 262, 275, 280, 324, 337, 382, 432, 515, 524], "permittivity_that_each_adds": [1.7, 1.5, 2.86, 0.49, 3.06, 0.08, 0.13, 0.27, 0.3, 0.03, 0.02, 0.01, 0.64, 0.07, 0.29, 0.14, 0.01, 0.13, 0.07, 0.0], "other_optical_frequencies_cm-1": [-12, 97, 106, 124, 148, 151, 191, 194, 203, 206, 219, 252, 303, 306, 311, 342, 345, 393, 416, 450], "highest_polar_longitudinal_frequency_cm-1": 544}, "structure": {"cell": {"a": 6.436, "c": 6.964}, "sites": [["Ca", "2c", "1/3", "2/3", 0], ["Ca", "2e", 0, 0, 0.2288], ["Zn", "3g", 0.4128, 0, 0.5], ["F", "2d", "1/3", "2/3", 0.5], ["F", "3f", 0.7365, 0, 0], ["F", "3g", 0.7671, 0, 0.5], ["F", "6i", 0.3862, 0, 0.2192]], "relaxed_in": "r²SCAN", "starting_structure": "a guess, made by putting other elements into another crystal's structure, and relaxing or resizing it with learned potentials"}, "ground_state": {"method": "r²SCAN", "program": "dft", "energy_above_hull_meV_per_atom": 46, "magnetic_order": "none"}, "notes_on_the_results": {"notes": ["Of the 11.8 that the ions add to the mean permittivity, 3.06 comes from the vibration at 181 cm⁻¹ (kinetic energy 54% Ca and 39% F), 2.86 from that at 117 cm⁻¹ (70% Zn and 21% F) and 1.70 from that at 86 cm⁻¹ (86% F and 14% Ca).", "The lowest optical vibration's kinetic energy is 99% F, and the highest one's 98% F.", "The lowest frequency is too near zero to tell whether the crystal would distort, since for such a vibration a real one under 29 cm⁻¹ can't be told from an imaginary one.", "By site, the lowest vibration's kinetic energy is 72% F1 and 26% F4."]}, "run_times": {"this_property": ["r²SCAN DFPT Γ-point phonons, permittivity and Born charges with their ground state (21 atoms, 4×4×4 k-mesh, further k-points of its own for the field's response): 35 s on 16 vCPUs (AMD EPYC)."]}}